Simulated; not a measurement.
{"title": "Diffusion of Nb through ordered TiTaN₂, as an interstitial", "series": ["Guests in ordered TiTaN₂, between the sites", "Nb in conducting nitrides, between the sites"], "method": "Plane-wave PAW DFT in our DFT code, in a neutral periodic cell of the ideal crystal, of fixed size, at 0 K, with no zero-point energy or spin–orbit coupling. The learned potential PET-OMat-S 1.0 proposed starting structures, and gives none of the values. r²SCAN relaxed them with quicker settings: a 2×2×2 k-mesh, a smearing of 0.2 eV, coarser grids, larger cores for a host's late metals, and plane waves that fade out around 390 eV. r²SCAN's energies are single points at those structures, on a 6×6×6 mesh (interpolated from a coarser one) with that cutoff at 510 eV and a search for lower electronic and magnetic states, and are extrapolated from a smearing of 0.1 eV to none. PBEsol, RPBE and optB86b-vdW gave single points on the coarse mesh, with spin only where r²SCAN has moments and with those structures stretched to each one's own lattice, and take r²SCAN's correction for the mesh. Tantalum has 13 valence electrons.", "search": "The potential found 23 forms and tried 118 paths between them. r²SCAN then made 22 relaxations, screened the saddles that could matter by single points, and made 15 climbing-image elastic bands, from bent starts. No saddle's vibrations were calculated. The search lets the guest push out a host atom that stays near, but adds no other defect to the ideal crystal. This is diffusion through the perfect lattice, while in a real film grain boundaries are often much faster.", "definitions": "The migration barrier is the highest saddle of the lowest path found on which the guest can travel without end, over the defect's lowest form. The highest saddle over the guest's own element is the solution energy plus the barrier. The guest comes from body-centred cubic Nb. A relaxation volume is by how much the defect would swell the crystal at a fixed shape (which the bulk modulus also assumes), and directions are on the conventional cell's three axes.", "known_errors": "Interstitials' barriers in compounds haven't been checked against measurements. In tests, a final mesh 1.6 times as dense moved 9 barriers by 0.01 eV on average (0.4% of their size, and 0.03 eV at most), and 21 vacancies' formation energies by 0.03 eV on average (1.4% of their size, and 0.13 eV at most). Cells of twice the size moved 14 barriers by 0.09 eV on average (3.0% of their size, and 0.39 eV at most), and 12 vacancies' formation energies by 0.07 eV on average (2.3% of their size, and 0.29 eV at most). VASP in our DFT code's place moved 7 barriers by 0.01 eV on average (0.3% of their size, and 0.02 eV at most), and 4 vacancies' formation energies by 0.01 eV on average (0.3% of their size, and 0.02 eV at most). The search can miss a lower path or form. Of 53 routes that a test searched again, twice as hard and with other potentials, 4 ended with a saddle or a resting form over 0.1 eV lower, and 2 with one that much higher, by up to 23% of the barrier. ", "host": {"name": "ordered TiTaN₂", "structure": "rock salt with its two metals in the γ-LiFeO₂ order, as a model of the random alloy", "space_group": "I4_1/amd (141)", "r²SCAN lattice constants, Å": [4.319, 4.319, 8.647], "r²SCAN bulk modulus, GPa": 322, "supercell": "128 sites, at least 12.22 Å from their images", "formation energy, eV per atom": {"r²SCAN": -1.5, "PBEsol": -1.53, "RPBE": -1.12, "optB86b-vdW": -1.53}, "r²SCAN mean Bader charges, e": {"Ti": 1.74, "Ta": 2.06, "N": -1.9}}, "values": {"migration barrier, eV": {"r²SCAN": 2.15, "PBEsol": 1.82, "RPBE": 1.8, "optB86b-vdW": 1.88}, "solution energy, eV": {"r²SCAN": 7.95, "PBEsol": 8.6, "RPBE": 7.92, "optB86b-vdW": 8.24}, "highest saddle over the guest's own element, eV": {"r²SCAN": 10.1, "PBEsol": 10.42, "RPBE": 9.72, "optB86b-vdW": 10.12}, "directions": "That barrier is for travel in all three dimensions.", "with the guest never resting on a host atom's site": {"lowest such form over the lowest of all, eV": {"r²SCAN": 0.66, "PBEsol": 0.83, "RPBE": 0.61, "optB86b-vdW": 0.77}, "migration barrier from that form, eV": {"r²SCAN": 1.49, "PBEsol": 0.98, "RPBE": 1.19, "optB86b-vdW": 1.11}}, "agreement": "r²SCAN, PBEsol, RPBE and optB86b-vdW put the migration barrier from 1.80 to 2.15 eV, a spread of 16% of r²SCAN's value."}, "rates": {"about": "Each is log₁₀ of a rate in s⁻¹, as ν exp(−E/kT) with that functional's energy. ν is 4.8 THz, the frequency in a sine-shaped well of the limiting hop's r²SCAN height, length and mass. That leaves out the entropy and the number of equivalent hops, which can add two or more decades, and an error of 0.1 eV is 0.75 decades at 400 °C.", "one interstitial's passages over the highest saddle": {"100 °C": {"r²SCAN": -16.3, "PBEsol": -11.9, "RPBE": -11.6, "optB86b-vdW": -12.7}, "400 °C": {"r²SCAN": -3.4, "PBEsol": -0.9, "RPBE": -0.8, "optB86b-vdW": -1.4}, "800 °C": {"r²SCAN": 2.6, "PBEsol": 4.1, "RPBE": 4.2, "optB86b-vdW": 3.9}}}, "the lowest form, in r²SCAN": {"form": "The guest is on a site of Ti, 0.25 Å from its centre. Empty or shared site: Ti (2.8 Å from the guest). An atom of Ti (3.0 Å from the guest) lies off the sites, 1.95 Å from an atom of N. An atom of Ti (3.0 Å from the guest) lies off the sites, 1.95 Å from an atom of N.", "guest's nearest atoms' distances, Å": {"N": [2.19, 2.21, 2.23, 2.25, 2.29, 2.32], "Ta": [2.79, 2.81]}, "guest's Bader charge, e": 1.51, "guest's Bader volume, Å³": 11.7, "guest's moment, μB": 0.0, "relaxation volume, Å³": 24.9, "atoms around the guest (x y z from it, Å)": "N -0.10 0.48 -2.13; N 0.13 -2.15 0.49; N -2.21 0.17 0.25; N 2.23 0.21 0.24; N 0.05 0.21 2.28; N 0.01 2.31 0.19; Ta 1.99 0.00 -1.95; Ta -1.97 -2.00 0.02; Ta -2.34 0.38 -1.87; Ti 0.63 -2.65 -1.32; Ti -0.66 -1.37 -2.63; Ta 2.37 -1.89 0.37; Ti 0.10 2.44 -1.93; Ta -0.05 -1.91 2.50; Ti -2.15 0.20 2.34; Ta -2.17 2.35 0.19; Ta 2.20 2.34 0.14; Ti 2.24 0.15 2.40; Ta 0.02 2.33 2.38"}, "the highest saddle, in r²SCAN": {"on a hop in which": "the guest moves 0.77 Å, an atom of Ti moves 0.73 Å, an atom of Ti moves 0.73 Å, an atom of N moves 0.65 Å and an atom of N moves 0.65 Å", "guest's nearest atoms' distances, Å": {"N": [2.04, 2.04, 2.39, 2.39, 2.39, 2.39], "Ti": [2.25, 2.25]}, "guest's Bader charge, e": 1.17, "guest's Bader volume, Å³": 11.1, "guest's moment, μB": 0.0, "relaxation volume, Å³": 26.1, "atoms around the guest (x y z from it, Å)": "N 1.46 0.00 1.43; N -1.46 0.00 -1.43; Ti 1.58 0.00 -1.60; Ti -1.58 0.00 1.60; N -1.01 -1.91 1.03; N 1.01 1.91 -1.03; N -1.01 1.91 1.03; N 1.01 -1.91 -1.03; Ta -1.20 2.23 -1.19; Ta 1.20 2.23 1.19; Ta 1.20 -2.23 1.19; Ta -1.20 -2.23 -1.19"}, "path": {"about": "Energies here are r²SCAN's with the quicker settings, over form A, which is the lowest with the final ones. These hops can be repeated without end, and each round advances the guest by 2.16 Å along [1 0 0] on average.", "forms": {"A": {"energy, eV": 0.0, "form": "The guest is on a site of Ti, 0.25 Å from its centre. Empty or shared site: Ti (2.8 Å from the guest). An atom of Ti (3.0 Å from the guest) lies off the sites, 1.95 Å from an atom of N. An atom of Ti (3.0 Å from the guest) lies off the sites, 1.95 Å from an atom of N."}, "B": {"energy, eV": 0.22, "form": "The guest is on a site of Ti, 0.3 Å from its centre. Empty or shared site: Ti (3.3 Å from the guest). An atom of Ti (2.5 Å from the guest) lies off the sites, 1.97 Å from an atom of N. An atom of Ti (4.3 Å from the guest) lies off the sites, 1.95 Å from an atom of N."}, "C": {"energy, eV": 0.65, "form": "The guest lies off the sites, 1.09 Å from the nearest. Empty or shared site: Ti (1.1 Å from the guest). An atom of Ti (2.3 Å from the guest) lies off the sites, 1.95 Å from an atom of N."}, "D": {"energy, eV": 1.55, "form": "The guest lies off the sites, 1.18 Å from the nearest. Empty or shared site: Ti (1.2 Å from the guest). An atom of Ti (2.2 Å from the guest) lies off the sites, 1.88 Å from an atom of N."}, "E": {"energy, eV": 0.5, "form": "The guest is on a site of Ti, 0.14 Å from its centre. Empty or shared sites: N (2.0 Å from the guest), Ti (3.0 Å from the guest). An atom of N (2.2 Å from the guest) lies off the sites, 2.03 Å from an atom of Ti. An atom of Ti (2.9 Å from the guest) lies off the sites, 1.89 Å from an atom of N. An atom of Ti (3.9 Å from the guest) lies off the sites, 1.91 Å from an atom of N."}}, "hops": [{"from": "A", "to": "B", "in which": "an atom of Ti moves 1.31 Å and an atom of Ti moves 1.3 Å", "top, eV": 1.03}, {"from": "B", "to": "C", "in which": "an atom of Ti moves 1.13 Å", "top, eV": 1.45}, {"from": "C", "to": "D", "in which": "an atom of Ti moves 1.06 Å and an atom of N moves 1.03 Å", "top, eV": 1.64}, {"from": "D", "to": "D", "in which": "the guest moves 0.77 Å, an atom of Ti moves 0.73 Å, an atom of Ti moves 0.73 Å, an atom of N moves 0.65 Å and an atom of N moves 0.65 Å", "top, eV": 2.11}, {"from": "D", "to": "C", "in which": "an atom of Ti moves 1.06 Å and an atom of N moves 1.03 Å", "top, eV": 1.64}, {"from": "C", "to": "B", "in which": "an atom of Ti moves 1.13 Å", "top, eV": 1.45}, {"from": "B", "to": "E", "in which": "an atom of N moves 1.11 Å and an atom of Ti moves 1.0 Å", "top, eV": 0.76}, {"from": "E", "to": "A", "in which": "an atom of N moves 1.07 Å and an atom of Ti moves 0.95 Å", "top, eV": 0.75}]}, "run_times": ["r²SCAN relaxation of the perfect supercell, in our DFT code (128 atoms): 82 s on 16 vCPUs (AMD EPYC).", "r²SCAN single points at the full cutoff, on the fine mesh with a search for lower electronic states, and on the coarse mesh, in our DFT code (128 atoms): 733 s on 32 vCPUs (AMD EPYC).", "single points in PBEsol, RPBE, optB86b-vdW, in our DFT code (128 atoms): 118 s on 8 vCPUs (AMD EPYC).", "relaxations of a reference crystal or molecule in each functional, in our DFT code, 10 runs (1 to 8 atoms): 5 to 110 s each on 8 vCPUs (AMD EPYC).", "a search for forms and paths with the learned potential PET-OMat-S 1.0, which only proposes structures (129 atoms): 1,428 s on 8 vCPUs (Intel Xeon).", "a stretch of the search for the lowest path, which is many r²SCAN relaxations and elastic bands, in our DFT code (129 atoms): 649 s on one H100.", "r²SCAN single points at the full cutoff, on the fine mesh with a search for lower electronic states, and on the coarse mesh, in our DFT code, 5 runs (129 atoms): 43 to 58 s each on one H100.", "single points in PBEsol, RPBE, optB86b-vdW, in our DFT code (129 atoms): 41 s on one H100."]}